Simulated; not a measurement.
{"subject": "Diffusion of H as an interstitial along the coincidence interface of tetragonal MoSi2(110) with TiN(001)", "series": ["Interstitials diffusing along the coincidence interface of tetragonal MoSi2(110) with TiN(001), in which the moving element changes", "Diffusion of H as an interstitial along interfaces of MoSi2 (C11b), in which the liner or cap changes"], "method": "Plane-wave PAW r²SCAN, at a cutoff of 510 eV, with no spin–orbit coupling, zero-point energy, tunnelling or entropy. The periodic cell has 204 sites and one defect, 9.0 Å from its images. Its size is fixed, as are the atoms at its second interface, 13.7 Å away through the MoSi2 and 9.2 Å on the other side. The perfect crystal's cell has 81 sites, and meshes that are about as dense. The perfect crystal's lowest form was also relaxed in r²SCAN in a cell of 432 sites. That changes its lowest energy by -0.05 eV in r²SCAN, -0.05 eV in PBEsol and -0.05 eV in RPBE, and the segregation energies count from there. The perfect crystal's barriers are still the smaller cell's. A learned potential proposed the defect's forms and the hops between them, some of several atoms at once, from 4.5 Å into the MoSi2, where heights are negative, to 1.0 Å beyond the interface. The guest wasn't tried on the sites of the TiN or inside that, where it may lie lower. An optimiser of ours then relaxed on r²SCAN's forces the forms that might be lowest, and the forms and saddles of the lowest routes, aiming at 0.03 eV/Å, on 4 k-points and with a Gaussian smearing of 0.25 eV. Those runs had no spin. Hops in which atoms pass from site to site in a ring round the cell, or that take an antisite about half its width from the rest of the defect, were left out. Each relaxed hop was traced from end to end, in steps that move no atom by more than about 0.7 Å, so a short one may have no points but its ends and its top. No frequencies were calculated. Each energy is a single point on 22 k-points, with a search for lower electronic states, extrapolated from a smearing of 0.15 eV. There the program solves a few k-points and interpolates to the rest, and the search's trials take a coarser mesh. The other methods are such single points on r²SCAN's deciding structures, on 22 k-points, scaled to their own volume of MoSi2: PBEsol (480 eV, lengths × 0.9978) and RPBE (480 eV, lengths × 1.0101). Lengths, charges and moments are r²SCAN's. A route is a chain of hops that carries H on without end, at least partly along the named direction, and its migration barrier is its highest point over that defect's lowest form. Each migration barrier counts from the lowest state in its own cell, so where the interface binds the mover it can have a higher one than the crystal and still carry more.", "known_errors": "In random cases without a gap, a second search, twice as hard and on another potential, changed the easiest direction's value by 0.03 eV on average (2% of the mean value), and by over 0.1 eV in 4 of 32, and the other direction's by 0.02 eV on average (1% of the mean value), and by over 0.1 eV in 3 of 32. In tests, mostly of metals' grain boundaries, a new search in a cell of about twice the area changed the easiest direction's value by 0.15 eV on average (8% of the mean value), and by over 0.1 eV in 7 of 12, and the other direction's by 0.13 eV on average (6% of the mean value), and by over 0.1 eV in 3 of 11. One ordered boundary or interface at 0 K isn't a real one, which is more disordered and has many routes. In MoSi2 and WSi2 a defect's energy can converge slowly with the cell's size. So a weak binding's sign may differ at a lower coverage. ", "lab_check": "This sort missed its lab check, of activation energies along wires' interfaces. Differences between liners or caps were off by 0.39 eV, or 128% of their measured size. Real liners and caps are often amorphous, and ours are crystals.", "clean_interface": {"method": "r²SCAN", "surface_cells_of_wire_and_partner": [6, 12], "angle_between_their_shortest_lattice_vectors_deg": 1.7, "wire_strain_percent": 0, "partner_principal_strains_percent": [2.7, -3.8], "wire_thickness_A": 13.7, "partner_thickness_A": 9.2, "wire_atoms_in_a_full_layer": 18, "wire_atoms_added_at_the_interface": 0, "wires_outer_layers": [{"atoms": 18, "spacing_from_the_partners_first_layer_A": 2.57}], "pairs_across_the_interface": {"Mo-N": {"shortest_A": 2.45, "within_2.7_A": {"pairs_per_nm2": 3.8, "mean_A": 2.54}}, "Mo-Ti": {"shortest_A": 2.78, "within_3.77_A": {"pairs_per_nm2": 16.9, "mean_A": 3.21}}, "Si-N": {"shortest_A": 2.71}, "Si-Ti": {"shortest_A": 2.65, "within_3.25_A": {"pairs_per_nm2": 18.8, "mean_A": 2.9}}}, "work_of_separation_J_m2": 1.18, "work_of_parting_one_layer_within_the_wire_J_m2": 3.23, "found_by": "learned potentials' searches over translations and the number of the wire's formula units, with the lowest forms relaxed in r²SCAN. The orientation and termination were chosen, and the interface was kept sharp."}, "in_the_perfect_crystal": [{"defect": "H as an interstitial", "searched": {"PET-MAD": {"starts": 34, "forms": 4, "paths": 106}, "r²SCAN": {"forms": 1, "paths": 2, "further_tops_looked_at": 9}}, "forms": [{"form": "A", "H": {"neighbours_A": {"Si": [1.8, 1.8], "Mo": [1.84, 1.84]}, "next_atom_beyond_those_A": 2.38, "Voronoi_volume_A3": 7.6, "Bader_charge_e": -0.62}, "over_the_lowest_form_eV": {"r²SCAN": 0.0}}], "main_hops": [{"hop": 1, "between_forms": ["A", "A"], "atoms_that_move_A": [["H", 3.2]], "H_at_the_top": {"neighbours_A": {"Si": [1.63, 1.63], "Mo": [1.71]}, "next_atom_beyond_those_A": 2.46, "Voronoi_volume_A3": 8.3, "Bader_charge_e": -0.8}, "top_over_its_two_ends_eV": {"r²SCAN": [0.36, 0.36]}, "top_over_the_lowest_form_eV": {"r²SCAN": 0.36}}], "lowest_route_in_any_direction": {"hops_in_a_repeat": 1, "repeat_A": 3.2, "highest_hop": 1, "migration_barrier_eV": {"r²SCAN": 0.36, "PBEsol": 0.42, "RPBE": 0.36}}}], "at_the_interface": [{"defect": "H as an interstitial", "searched": {"PET-MAD": {"starts": 199, "forms": 75, "paths": 447}, "r²SCAN": {"forms": 12, "paths": 11, "further_tops_looked_at": 32}}, "forms": [{"form": "A", "H": {"height_A": -0.19, "neighbours_A": {"Mo": [1.74], "Si": [1.89], "Ti": [1.96], "N": [2.05]}, "next_atom_beyond_those_A": 2.32, "Voronoi_volume_A3": 8.6, "Bader_charge_e": -0.47}, "over_the_lowest_form_eV": {"r²SCAN": 0.0}}, {"form": "B", "H": {"height_A": -0.1, "neighbours_A": {"Mo": [1.69], "Ti": [1.89], "N": [1.98], "Si": [2.15]}, "next_atom_beyond_those_A": 2.32, "Voronoi_volume_A3": 8.9, "Bader_charge_e": -0.4}, "over_the_lowest_form_eV": {"r²SCAN": 0.08}}, {"form": "C", "H": {"height_A": 0.07, "neighbours_A": {"Mo": [1.69], "N": [1.83], "Ti": [1.9, 1.97]}, "next_atom_beyond_those_A": 2.34, "Voronoi_volume_A3": 8.4, "Bader_charge_e": -0.39}, "over_the_lowest_form_eV": {"r²SCAN": 0.23}}, {"form": "D", "H": {"height_A": -0.15, "neighbours_A": {"Mo": [1.73], "Ti": [1.87], "Si": [1.93]}, "next_atom_beyond_those_A": 2.18, "Voronoi_volume_A3": 8.7, "Bader_charge_e": -0.47}, "over_the_lowest_form_eV": {"r²SCAN": 0.32}}, {"form": "E", "H": {"height_A": -0.3, "neighbours_A": {"Si": [1.7], "Mo": [1.79], "Ti": [1.92]}, "next_atom_beyond_those_A": 2.19, "Voronoi_volume_A3": 8.6, "Bader_charge_e": -0.6}, "over_the_lowest_form_eV": {"r²SCAN": 0.54}}, {"form": "F", "H": {"height_A": -0.06, "neighbours_A": {"Si": [1.52], "Ti": [1.73]}, "next_atom_beyond_those_A": 2.01, "Voronoi_volume_A3": 8.8, "Bader_charge_e": -0.7}, "over_the_lowest_form_eV": {"r²SCAN": 0.7}}, {"form": "G", "H": {"height_A": -0.31, "neighbours_A": {"Si": [1.73], "Mo": [1.79], "Ti": [1.9]}, "next_atom_beyond_those_A": 2.32, "Voronoi_volume_A3": 9.0, "Bader_charge_e": -0.64}, "over_the_lowest_form_eV": {"r²SCAN": 0.7}}, {"form": "H", "H": {"height_A": 0.05, "neighbours_A": {"Si": [1.53], "Ti": [1.83, 1.94], "N": [1.99, 2.18]}, "next_atom_beyond_those_A": 2.68, "Voronoi_volume_A3": 8.5, "Bader_charge_e": -0.69}, "over_the_lowest_form_eV": {"r²SCAN": 0.76}}, {"form": "I", "H": {"height_A": -0.35, "neighbours_A": {"Si": [1.65], "Mo": [1.84]}, "next_atom_beyond_those_A": 2.08, "Voronoi_volume_A3": 8.9, "Bader_charge_e": -0.65}, "over_the_lowest_form_eV": {"r²SCAN": 0.78}}], "main_hops": [{"hop": 1, "between_forms": ["A", "C"], "atoms_that_move_A": [["H", 3.77]], "H_at_the_top": {"height_A": -0.02, "neighbours_A": {"Si": [1.52], "Ti": [1.72], "N": [1.99]}, "next_atom_beyond_those_A": 2.36, "Voronoi_volume_A3": 8.6, "Bader_charge_e": -0.73}, "top_over_its_two_ends_eV": {"r²SCAN": [0.81, 0.57]}, "top_over_the_lowest_form_eV": {"r²SCAN": 0.81}}, {"hop": 2, "between_forms": ["F", "I"], "atoms_that_move_A": [["H", 1.74]], "H_at_the_top": {"height_A": -0.21, "neighbours_A": {"Si": [1.5], "Ti": [1.74]}, "next_atom_beyond_those_A": 2.07, "Voronoi_volume_A3": 8.9, "Bader_charge_e": -0.76}, "top_over_its_two_ends_eV": {"r²SCAN": [0.11, 0.03]}, "top_over_the_lowest_form_eV": {"r²SCAN": 0.81}}, {"hop": 3, "between_forms": ["D", "H"], "atoms_that_move_A": [["H", 2.43]], "H_at_the_top": {"height_A": -0.05, "neighbours_A": {"Si": [1.53], "Ti": [1.81, 2.09], "N": [1.89]}, "next_atom_beyond_those_A": 2.42, "Voronoi_volume_A3": 8.3, "Bader_charge_e": -0.71}, "top_over_its_two_ends_eV": {"r²SCAN": [0.49, 0.05]}, "top_over_the_lowest_form_eV": {"r²SCAN": 0.81}}, {"hop": 4, "between_forms": ["E", "G"], "atoms_that_move_A": [["H", 2.74]], "H_at_the_top": {"height_A": -0.39, "neighbours_A": {"Mo": [1.74], "Si": [1.78, 2.09], "Ti": [1.84]}, "next_atom_beyond_those_A": 2.61, "Voronoi_volume_A3": 9.1, "Bader_charge_e": -0.61}, "top_over_its_two_ends_eV": {"r²SCAN": [0.3, 0.13]}, "top_over_the_lowest_form_eV": {"r²SCAN": 0.83}}], "lowest_route_along_[-111]": {"hops_in_a_repeat": 14, "repeat_A": {"[-111]": 2.29, "the normal to [-111]": 11.76}, "highest_hop": 4, "migration_barrier_eV": {"r²SCAN": 0.83, "PBEsol": 0.98, "RPBE": 0.81}}, "lowest_route_along_the_normal_to_[-111]": {"hops_in_a_repeat": 14, "repeat_A": {"[-111]": 2.29, "the normal to [-111]": 11.76}, "highest_hop": 4, "migration_barrier_eV": {"r²SCAN": 0.83, "PBEsol": 0.98, "RPBE": 0.81}}}], "result": {"in the perfect crystal": {"migration_barrier_eV": {"r²SCAN": 0.36, "PBEsol": 0.42, "RPBE": 0.36}}, "along [-111]": {"migration_barrier_eV": {"r²SCAN": 0.83, "PBEsol": 0.98, "RPBE": 0.81}}, "along the normal to [-111]": {"migration_barrier_eV": {"r²SCAN": 0.83, "PBEsol": 0.98, "RPBE": 0.81}}, "segregation_energy_eV_negative_if_bound": {"r²SCAN": -1.04, "PBEsol": -0.95, "RPBE": -0.96}, "easiest_top_over_the_lowest_state_in_the_perfect_crystal_eV": {"r²SCAN": -0.2, "PBEsol": 0.03, "RPBE": -0.15}, "easiest_direction_less_the_perfect_crystal_eV": {"r²SCAN": 0.47, "PBEsol": 0.56, "RPBE": 0.45}, "agreement": "The methods agree on the sign. In r²SCAN, PBEsol and RPBE the migration barrier is higher along the interface. They span 0.11 eV, or 20% of the largest.", "with_the_segregation_energy_counted": {"about": "That difference plus the segregation energy is the change in the activation energy of the flux that this defect carries, while it's dilute and in equilibrium with the perfect crystal. A strongly bound one soon fills its sites, and then gains less. Another defect may carry more.", "easiest_direction_less_the_perfect_crystal_eV": {"r²SCAN": -0.56, "PBEsol": -0.39, "RPBE": -0.52}, "agreement": "The methods agree on the sign. In r²SCAN, PBEsol and RPBE that flux has a lower activation energy along the interface. They span 0.17 eV, or 30% of the largest."}, "log10_rates": {"about": "The common logarithm of (kT/h) exp(−E/kT), per second, with that migration barrier as E. The prefactor is assumed, and entropies and correlation are left out, so it may be off by a few powers of ten. It's for a defect that is already there.", "at_100_C": {"easiest direction": {"r²SCAN": 1.7, "PBEsol": -0.3, "RPBE": 2.0, "spread": 2.3}, "perfect crystal": {"r²SCAN": 8.0, "PBEsol": 7.2, "RPBE": 8.0, "spread": 0.8}}, "at_400_C": {"easiest direction": {"r²SCAN": 6.9, "PBEsol": 5.8, "RPBE": 7.1, "spread": 1.3}, "perfect crystal": {"r²SCAN": 10.5, "PBEsol": 10.0, "RPBE": 10.5, "spread": 0.5}}}}, "structures": {"of": "H as an interstitial, at the interface, relaxed in r²SCAN", "cell_A": [[9.0347, 0.0, 0.0], [-2.2909, 11.755, 0.0], [0.0, 0.0, 22.8702]], "interface_at_z_A": 11.44, "symbols": "Mo Si Si Mo Si Si Mo Si Si Mo Si Si Mo Si Si Mo Si Si Ti N Ti N Ti N Ti N Ti N Ti N Ti N Ti N Ti N Ti N Ti N Ti N Mo Si Si Mo Si Si Mo Si Si Mo Si Si Mo Si Si Mo Si Si Mo Si Si Mo Si Si Mo Si Si Mo Si Si Mo Si Si Mo Si Si Mo Si Si Mo Si Si Mo Si Si Mo Si Si Mo Si Si Mo Si Si Mo Si Si Mo Si Si Mo Si Si Mo Si Si Mo Si Si Mo Si Si Mo Si Si Mo Si Si Mo Si Si Mo Si Si Mo Si Si Mo Si Si Ti N Ti N Ti N Ti N Ti N Ti N Ti N Ti N Ti N Ti N Ti N Ti N Ti N Ti N Ti N Ti N Ti N Ti N Ti N Ti N Ti N Ti N Ti N Ti N Ti N Ti N Ti N Ti N Ti N Ti N Ti N Ti N Ti N Ti N Ti N Ti N H", "lowest_form_A": [[-1.86, 11.31, 21.63], [2.81, 0.73, 21.7], [0.38, 2.22, 21.7], [2.78, 11.27, 21.72], [7.23, 0.85, 21.84], [4.99, 2.1, 21.84], [2.75, 3.39, 21.63], [4.94, 4.86, 21.77], [2.68, 6.05, 21.71], [0.45, 7.35, 21.88], [2.72, 8.62, 21.72], [0.43, 9.92, 21.66], [7.16, 3.44, 21.72], [0.46, 4.78, 21.66], [7.21, 6.08, 21.72], [4.96, 7.35, 21.97], [7.25, 8.65, 21.71], [4.99, 9.84, 21.77], [1.74, 4.43, 19.09], [0.23, 2.97, 19.02], [1.59, 1.47, 19.49], [-2.27, 11.72, 19.24], [-0.84, 10.27, 19.09], [6.53, 8.81, 19.05], [-1.04, 7.37, 19.09], [6.38, 5.88, 19.01], [7.87, 4.49, 19.14], [6.28, 2.97, 19.23], [7.77, 1.58, 19.3], [3.65, 11.73, 19.23], [5.1, 10.34, 19.16], [3.55, 8.82, 19.01], [4.96, 7.35, 19.36], [3.4, 5.89, 19.05], [4.83, 4.37, 19.16], [3.17, 2.99, 19.24], [4.45, 1.37, 19.3], [0.66, 11.74, 19.02], [2.06, 10.21, 19.14], [0.54, 8.8, 19.04], [1.94, 7.34, 19.09], [0.35, 5.9, 19.04], [-0.68, 9.34, 1.13], [1.59, 10.61, 1.07], [1.58, 0.16, 1.06], [3.83, 9.34, 1.16], [6.12, 10.63, 1.07], [6.11, 0.14, 1.12], [3.84, 1.46, 1.1], [6.12, 2.8, 1.12], [3.82, 4.08, 1.07], [1.58, 5.36, 1.13], [3.82, 6.7, 1.17], [1.57, 8.0, 1.12], [8.38, 1.49, 1.09], [1.61, 2.79, 1.06], [-0.69, 4.1, 1.07], [6.1, 5.36, 1.16], [-0.67, 6.7, 1.12], [6.12, 8.0, 1.16], [0.46, 7.35, 3.39], [2.72, 8.66, 3.38], [0.44, 9.96, 3.37], [4.97, 7.35, 3.4], [7.25, 8.67, 3.39], [4.96, 9.96, 3.37], [2.7, 11.28, 3.38], [7.26, 0.83, 3.37], [4.97, 2.12, 3.37], [2.72, 3.42, 3.37], [4.98, 4.75, 3.37], [2.7, 6.04, 3.39], [-1.81, 11.28, 3.37], [2.74, 0.82, 3.37], [0.46, 2.13, 3.37], [7.25, 3.42, 3.37], [0.47, 4.74, 3.37], [7.22, 6.04, 3.38], [1.59, 5.39, 5.65], [3.86, 6.71, 5.65], [1.57, 8.0, 5.65], [6.11, 5.39, 5.63], [-0.65, 6.71, 5.64], [6.09, 8.0, 5.65], [3.84, 9.32, 5.64], [6.11, 10.63, 5.63], [6.12, 0.16, 5.62], [3.86, 1.48, 5.63], [6.12, 2.79, 5.62], [3.84, 4.08, 5.62], [-0.68, 9.32, 5.65], [1.59, 10.62, 5.63], [1.6, 0.17, 5.63], [8.39, 1.47, 5.63], [1.61, 2.78, 5.63], [-0.67, 4.09, 5.62], [2.72, 3.41, 7.91], [4.98, 4.76, 7.86], [2.7, 6.03, 7.94], [7.26, 3.41, 7.86], [0.48, 4.75, 7.92], [7.25, 6.05, 7.89], [4.98, 7.36, 7.9], [7.26, 8.68, 7.94], [4.98, 9.95, 7.87], [2.7, 11.3, 7.88], [7.28, 0.84, 7.88], [4.97, 2.11, 7.88], [0.46, 7.36, 7.91], [2.72, 8.66, 7.91], [0.44, 9.97, 7.92], [-1.8, 11.3, 7.91], [2.76, 0.82, 7.92], [0.46, 2.14, 7.92], [3.93, 1.45, 10.21], [6.09, 2.85, 10.01], [3.86, 4.07, 10.09], [8.31, 1.51, 10.2], [1.65, 2.73, 10.18], [-0.72, 4.14, 10.1], [6.12, 5.39, 9.99], [-0.64, 6.72, 10.22], [6.16, 8.0, 10.14], [3.86, 9.32, 10.03], [6.09, 10.64, 10.1], [6.16, 0.11, 10.02], [1.59, 5.33, 10.17], [3.76, 6.78, 10.18], [1.55, 8.01, 10.24], [-0.66, 9.4, 10.19], [1.66, 10.57, 10.12], [1.56, 0.25, 10.17], [6.51, 8.86, 12.69], [4.96, 7.36, 12.91], [6.42, 5.97, 12.77], [4.76, 4.36, 12.86], [6.35, 3.07, 12.64], [4.52, 1.42, 12.59], [3.56, 11.62, 12.63], [2.07, 10.24, 12.81], [3.5, 8.7, 12.72], [1.96, 7.35, 12.85], [3.35, 5.84, 12.8], [1.79, 4.49, 12.74], [3.13, 2.93, 12.62], [1.59, 1.47, 12.83], [0.61, 11.68, 12.45], [-0.9, 10.2, 12.71], [0.53, 8.79, 12.84], [-1.09, 7.34, 12.85], [0.34, 5.9, 12.84], [7.84, 4.44, 12.81], [0.28, 3.01, 12.47], [7.69, 1.53, 12.59], [0.05, 0.02, 12.62], [5.13, 10.32, 12.82], [4.96, 7.35, 14.88], [3.37, 5.86, 14.87], [4.8, 4.37, 14.88], [3.18, 2.93, 14.84], [4.6, 1.47, 14.8], [2.99, 0.0, 14.83], [2.14, 10.32, 14.86], [0.52, 8.82, 14.87], [1.96, 7.36, 14.92], [0.36, 5.88, 14.87], [1.77, 4.39, 14.9], [0.19, 2.93, 14.83], [1.59, 1.47, 14.81], [9.02, 0.01, 14.83], [-0.9, 10.3, 14.89], [6.55, 8.84, 14.85], [-1.08, 7.35, 14.92], [6.38, 5.86, 14.87], [7.78, 4.38, 14.87], [6.2, 2.92, 14.84], [7.62, 1.47, 14.8], [6.01, 0.02, 14.83], [5.12, 10.31, 14.85], [3.54, 8.83, 14.85], [3.41, 5.89, 17.01], [1.78, 4.4, 17.01], [3.19, 2.92, 17.02], [1.59, 1.47, 17.01], [3.01, 0.04, 17.02], [-0.9, 10.3, 17.0], [0.53, 8.83, 16.96], [-1.07, 7.36, 17.02], [0.36, 5.87, 16.97], [7.8, 4.4, 17.03], [0.17, 2.9, 17.02], [7.62, 1.47, 17.05], [9.03, 0.02, 17.01], [5.14, 10.31, 17.04], [6.51, 8.81, 17.02], [4.96, 7.35, 17.03], [6.36, 5.89, 17.01], [4.79, 4.39, 17.05], [6.21, 2.91, 17.03], [4.6, 1.48, 17.05], [6.01, 0.03, 17.03], [2.12, 10.3, 17.02], [3.56, 8.82, 17.01], [1.96, 7.34, 17.02], [5.21, 6.19, 11.24]], "top_of_the_easiest_route_A": [[-1.86, 11.31, 21.63], [2.81, 0.73, 21.7], [0.38, 2.22, 21.7], [2.78, 11.27, 21.72], [7.23, 0.85, 21.84], [4.99, 2.1, 21.84], [2.75, 3.39, 21.63], [4.94, 4.86, 21.77], [2.68, 6.05, 21.71], [0.45, 7.35, 21.88], [2.72, 8.62, 21.72], [0.43, 9.92, 21.66], [7.16, 3.44, 21.72], [0.46, 4.78, 21.66], [7.21, 6.08, 21.72], [4.96, 7.35, 21.97], [7.25, 8.65, 21.71], [4.99, 9.84, 21.77], [1.74, 4.43, 19.09], [0.23, 2.97, 19.02], [1.59, 1.47, 19.49], [-2.27, 11.72, 19.24], [-0.84, 10.27, 19.09], [6.53, 8.81, 19.05], [-1.04, 7.37, 19.09], [6.38, 5.88, 19.01], [7.87, 4.49, 19.14], [6.28, 2.97, 19.23], [7.77, 1.58, 19.3], [3.65, 11.73, 19.23], [5.1, 10.34, 19.16], [3.55, 8.82, 19.01], [4.96, 7.35, 19.36], [3.4, 5.89, 19.05], [4.83, 4.37, 19.16], [3.17, 2.99, 19.24], [4.45, 1.37, 19.3], [0.66, 11.74, 19.02], [2.06, 10.21, 19.14], [0.54, 8.8, 19.04], [1.94, 7.34, 19.09], [0.35, 5.9, 19.04], [-0.68, 9.32, 1.12], [1.58, 10.59, 1.07], [1.58, 0.14, 1.06], [3.82, 9.32, 1.15], [6.11, 10.61, 1.07], [6.1, 0.12, 1.12], [3.84, 1.44, 1.09], [6.12, 2.79, 1.12], [3.81, 4.06, 1.07], [1.57, 5.34, 1.12], [3.82, 6.68, 1.16], [1.57, 7.98, 1.12], [8.38, 1.47, 1.09], [1.6, 2.77, 1.06], [-0.69, 4.08, 1.07], [6.1, 5.34, 1.15], [-0.68, 6.68, 1.11], [6.11, 7.98, 1.16], [0.44, 7.31, 3.38], [2.71, 8.62, 3.38], [0.43, 9.93, 3.36], [4.96, 7.31, 3.4], [7.23, 8.63, 3.37], [4.95, 9.92, 3.36], [2.68, 11.25, 3.36], [7.25, 0.8, 3.36], [4.96, 2.08, 3.36], [2.71, 3.39, 3.36], [4.97, 4.71, 3.37], [2.69, 6.0, 3.38], [-1.83, 11.24, 3.36], [2.73, 0.79, 3.36], [0.45, 2.09, 3.37], [7.24, 3.39, 3.37], [0.46, 4.71, 3.36], [7.21, 6.0, 3.38], [1.58, 5.33, 5.65], [3.84, 6.65, 5.65], [1.56, 7.94, 5.64], [6.1, 5.33, 5.63], [-0.67, 6.65, 5.64], [6.07, 7.94, 5.64], [3.82, 9.26, 5.62], [6.09, 10.57, 5.61], [6.1, 0.11, 5.61], [3.84, 1.43, 5.62], [6.11, 2.74, 5.61], [3.82, 4.02, 5.62], [-0.69, 9.26, 5.63], [1.57, 10.57, 5.6], [1.58, 0.12, 5.61], [8.37, 1.42, 5.62], [1.59, 2.73, 5.62], [-0.69, 4.03, 5.62], [2.7, 3.34, 7.91], [4.96, 4.69, 7.87], [2.68, 5.96, 7.96], [7.24, 3.34, 7.87], [0.46, 4.68, 7.92], [7.21, 5.98, 7.91], [4.96, 7.28, 7.88], [7.22, 8.59, 7.93], [4.95, 9.88, 7.85], [2.68, 11.23, 7.84], [7.25, 0.77, 7.88], [4.96, 2.04, 7.85], [0.44, 7.27, 7.89], [2.69, 8.59, 7.89], [0.41, 9.89, 7.85], [-1.84, 11.23, 7.86], [2.73, 0.75, 7.9], [0.43, 2.06, 7.91], [3.9, 1.38, 10.17], [6.07, 2.77, 10.01], [3.85, 4.0, 10.08], [8.29, 1.41, 10.2], [1.63, 2.62, 10.16], [-0.76, 4.06, 10.12], [6.08, 5.3, 10.02], [-0.68, 6.64, 10.21], [6.11, 7.87, 10.22], [3.82, 9.25, 9.99], [6.07, 10.52, 10.09], [6.12, 0.01, 10.02], [1.57, 5.24, 10.23], [3.82, 6.69, 10.19], [1.54, 7.88, 10.24], [-0.68, 9.28, 10.05], [1.61, 10.41, 9.99], [1.46, 0.08, 10.12], [6.55, 8.88, 12.69], [4.97, 7.38, 12.89], [6.44, 6.02, 12.7], [4.8, 4.42, 12.81], [6.36, 3.08, 12.64], [4.57, 1.48, 12.66], [3.64, 11.7, 12.66], [2.12, 10.32, 12.83], [3.52, 8.78, 12.72], [1.99, 7.41, 12.84], [3.42, 5.89, 12.72], [1.79, 4.54, 12.68], [3.14, 2.97, 12.59], [1.6, 1.52, 12.86], [0.71, 11.8, 12.88], [-0.85, 10.29, 12.78], [0.55, 8.87, 12.83], [-1.06, 7.4, 12.84], [0.35, 5.94, 12.82], [7.86, 4.48, 12.82], [0.29, 3.03, 12.41], [7.7, 1.54, 12.62], [0.06, 0.04, 12.7], [5.16, 10.37, 12.85], [4.97, 7.38, 14.86], [3.39, 5.9, 14.84], [4.82, 4.43, 14.85], [3.2, 2.97, 14.85], [4.64, 1.54, 14.85], [3.01, 0.04, 14.9], [2.17, 10.34, 14.91], [0.54, 8.85, 14.87], [1.98, 7.38, 14.9], [0.37, 5.91, 14.86], [1.8, 4.43, 14.9], [0.2, 2.98, 14.85], [1.58, 1.53, 14.86], [9.04, 0.04, 14.86], [-0.9, 10.31, 14.91], [6.56, 8.86, 14.86], [-1.07, 7.37, 14.9], [6.39, 5.9, 14.85], [7.8, 4.4, 14.86], [6.22, 2.96, 14.85], [7.63, 1.5, 14.83], [6.03, 0.05, 14.86], [5.14, 10.33, 14.88], [3.56, 8.86, 14.85], [3.42, 5.9, 17.01], [1.79, 4.42, 17.0], [3.2, 2.94, 17.03], [1.6, 1.49, 17.04], [3.02, 0.05, 16.99], [-0.89, 10.3, 17.02], [0.53, 8.83, 16.97], [-1.06, 7.37, 17.02], [0.37, 5.89, 16.96], [7.81, 4.42, 17.02], [0.18, 2.92, 17.02], [7.62, 1.48, 17.06], [9.04, 0.04, 17.03], [5.14, 10.32, 17.05], [6.52, 8.82, 17.02], [4.97, 7.36, 17.02], [6.37, 5.9, 17.01], [4.8, 4.4, 17.04], [6.22, 2.94, 17.04], [4.61, 1.5, 17.07], [6.02, 0.05, 17.06], [2.13, 10.31, 17.04], [3.56, 8.83, 17.01], [1.96, 7.35, 17.01], [2.98, 0.19, 11.05]]}, "run_times": ["search for forms and paths on the learned potential PET-MAD (205 atoms): 11,716 s on 16 vCPUs (AMD EPYC).", "r²SCAN relaxations of forms, paths and saddles in the DFT code, 14 runs (205 atoms): 24 to 217 s each on one H100.", "force constants on the learned potential PET-MAD, from which DFT's optimiser starts, 11 runs (205 atoms): 66 to 226 s each on 8 vCPUs (AMD EPYC, Intel Xeon).", "search for forms and paths on the learned potential PET-MAD, 17 runs (82 to 205 atoms): 4 to 2,326 s each on 8 vCPUs (AMD EPYC, Intel Xeon).", "r²SCAN single point, with a search for lower electronic states, in the DFT code, 15 runs (205 to 433 atoms): 52 to 88 s each on one H100.", "PBEsol stresses of the perfect crystal, for its lattice, in the DFT code (3 atoms): 20 s on 16 vCPUs (AMD EPYC).", "PBEsol single point, with a search for lower electronic states, in the DFT code, 6 runs (204 to 433 atoms): 26 to 38 s each on one H100.", "RPBE stresses of the perfect crystal, for its lattice, in the DFT code (3 atoms): 19 s on 16 vCPUs (AMD EPYC).", "RPBE single point, with a search for lower electronic states, in the DFT code, 5 runs (205 to 433 atoms): 25 to 40 s each on one H100.", "r²SCAN single point, with a search for lower electronic states, in the DFT code (204 atoms): 56 s on one H200.", "RPBE single point, with a search for lower electronic states, in the DFT code (204 atoms): 26 s on one H200.", "r²SCAN relaxations of forms, paths and saddles in the DFT code, 8 runs (82 atoms): 152 to 846 s each on 8 vCPUs (AMD EPYC, Intel Xeon).", "r²SCAN single point, with a search for lower electronic states, in the DFT code, 4 runs (81 to 82 atoms): 311 to 457 s each on 8 vCPUs (AMD EPYC, AMD EPYC 9755, Intel Xeon).", "PBEsol single point, with a search for lower electronic states, in the DFT code, 4 runs (81 to 82 atoms): 178 to 336 s each on 8 vCPUs (AMD EPYC, AMD EPYC 9755, Intel Xeon).", "RPBE single point, with a search for lower electronic states, in the DFT code, 4 runs (81 to 82 atoms): 181 to 204 s each on 8 vCPUs (AMD EPYC, Intel Xeon).", "r²SCAN relaxation (82 atoms): 78 s on 8 vCPUs (AMD EPYC).", "rev-vdW-DF2 stresses of the perfect crystal, for its lattice, in the DFT code (3 atoms): 36 s on 16 vCPUs (Intel Xeon).", "rev-vdW-DF2 single point, with a search for lower electronic states, in the DFT code, 2 runs (81 to 82 atoms): 142 to 155 s each on 8 vCPUs (AMD EPYC).", "r²SCAN relaxation (433 atoms): 17 s on one H100.", "rev-vdW-DF2 single point, with a search for lower electronic states, in the DFT code, 2 runs (432 to 433 atoms): 31 to 55 s each on one H100."]}